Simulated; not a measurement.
{"formula": "Fr2LiCmBr6", "space_group": "Fm-3m", "property": "magnetic ground state among collinear orders", "method": {"name": "r²SCAN+rVV10", "program": "dft", "known_error": "On compounds of Ce, Yb and the actinides in our tests, it told rightly whether a magnet has a net moment or is an antiferromagnet in 29 of 41, and gave moments to 30 of 43 that have no magnetic order."}, "notes": ["The moments are spins alone, and a site's is that within a sphere whose radius is about 0.4 of its atom's shortest bond.", "The values with spin–orbit coupling rest on a further run, with no atom moved and the spins started along c. All the others leave it out.", "Nearly all the compounds of Cm and Fr from which the hull is built are copies of like elements' compounds, so a missing competing phase is likelier than usual.", "The gap of a halide in r²SCAN+rVV10 is typically 25 to 35% too narrow, by our tests.", "With spin–orbit coupling a gap in r²SCAN+rVV10 is usually too narrow, so it needn't be nearer the real one than the gap without."], "caution": "Some of these results are doubtful; see the notes after them.", "values": {"magnetic_order": "ferromagnetic", "kind_of_order_is_decided_in_this_method": false, "net_moment_μB_per_formula_unit": 7.0, "magnetisation_T": 0.24, "site_moments_μB": {"Cm": 6.73}, "with_spin_orbit": {"sizes_of_spin_moments_μB": {"Cm": 6.56}, "net_spin_moment_μB_per_formula_unit": 6.84}, "without_it_on_the_same_k_points": {"sizes_of_spin_moments_μB": {"Cm": 6.73}, "net_spin_moment_μB_per_formula_unit": 7.0}, "list_of_orders": [{"order": "spins opposed in 2/3 of the Cm–Cm pairs at 7.86 Å", "energy_meV_per_magnetic_atom": -0.2}, {"order": "spins opposed in half of the Cm–Cm pairs at 7.86 Å", "energy_meV_per_magnetic_atom": -0.2}, {"order": "parallel spins", "energy_meV_per_magnetic_atom": 0}]}, "structure": {"cell": {"a": 11.114}, "sites": [["Fr", "8c", 0.25, 0.25, 0.25], ["Li", "4a", 0, 0, 0], ["Cm", "4b", 0.5, 0.5, 0.5], ["Br", "24e", 0.2449, 0, 0]], "relaxed_in": "r²SCAN+rVV10", "starting_structure": "a guess, made by putting other elements into another crystal's structure, with its cell estimated from like compounds, by learned potentials and a fit to DFT's volumes"}, "ground_state": {"method": "r²SCAN+rVV10", "program": "dft", "energy_above_hull_meV_per_atom": 0}, "notes_on_the_results": {"notes": ["By their coarse meshes of k-points, the list's energies can be several meV off.", "The magnetic order is undecided, since the lowest states are too close to rank with confidence. One of them has opposed spins and no net moment, and the values are for another. The spins lie 7.9 Å or more apart and hardly couple, so they would be paramagnetic at all but the lowest temperatures.", "No state is clearly lower than this one, of those found from three collinear starts. The list's distances and energies, per Cm, are from rougher runs with fewer k-points, on the structure relaxed from parallel spins. With the full k-points, and relaxed only where that promised a gain, the best other state lies 0.2 meV per Cm lower. That is so slight that parallel spins are shown by convention. The gap depends on the order: in r²SCAN+rVV10 and on the same k-points, another state, with opposed spins and no net moment, has a gap that is 0.06 eV wider."]}}